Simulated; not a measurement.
{"series": "Adsorption of the compounds MCl4 on Ge(100)-(2×1), with one Cl on each dimer atom", "what_changes": "the central atom M", "about": "These values are gathered from the members' own records, and the series may have further members that aren't given here. A pair of members is compared in the methods that have both. The methods disagree on it if two put it in opposite orders, each by more than any stated margin, and it's otherwise too close to tell if one is within that margin. Signs are counted likewise. A percentage is null where the mean size is within the margin. Agreement between methods doesn't show that they're right.", "quantities": [{"quantity": "adsorption energy, in eV", "methods_and_checks": ["Plane-wave PAW DFT, with one adsorbate in a periodic slab's cell. A learned potential proposed the poses, r²SCAN+rVV10 relaxed the best, and the other functionals took its lowest structure, which they relaxed again on metals and left as it was elsewhere, so another form may be lower in them. Each value is for the lowest structure found in which the adsorbate stays whole, counted from the clean slab and the free adsorbate, and is negative for binding. A member that reacted in every start, or in effect in its lowest structure, is missing. Reactions weren't searched for and no barrier was calculated, so a member with no remark on a lower product may be only metastable too. Members can also differ in their cell, as each one's coverage shows, and unlike surfaces in their slab's thickness and in how fully they're ended."], "members": [{"member": "SiCl4", "note": "0.8 per nm²; no bond to the surface; its class is unchecked against measurements", "r²SCAN+rVV10": -0.27, "rev-vdW-DF2": -0.24, "RPBE-D3": -0.25, "HSE06-D3": -0.35, "ωB97M-V": -0.31}, {"member": "TiCl4", "note": "0.8 per nm²; no bond to the surface; its class is unchecked against measurements", "r²SCAN+rVV10": -0.3, "rev-vdW-DF2": -0.26, "RPBE-D3": -0.28, "HSE06-D3": -0.4, "ωB97M-V": -0.33}, {"member": "ZrCl4", "note": "0.8 per nm²; Zr bonded to the surface's Cl at 2.97 Å, reaching below the outermost atoms; its class is unchecked against measurements", "r²SCAN+rVV10": -0.45, "rev-vdW-DF2": -0.3, "RPBE-D3": -0.07, "HSE06-D3": -0.58, "ωB97M-V": -0.61}, {"member": "HfCl4", "note": "0.8 per nm²; Hf bonded to the surface's Cl at 2.96 Å, reaching below the outermost atoms; its class is unchecked against measurements", "r²SCAN+rVV10": -0.4, "rev-vdW-DF2": -0.25, "RPBE-D3": -0.03, "HSE06-D3": -0.52, "ωB97M-V": -0.56}], "agreement": {"margin": 0.05, "all methods": {"on_each_member's_sign": {"agree": 3, "disagree": 0, "too_close_to_tell": 1}, "on_each_pair's_order": {"agree": 0, "disagree": 4, "too_close_to_tell": 2}}, "rev-vdW-DF2 against r²SCAN+rVV10": {"on_each_member's_sign": {"agree": 4, "disagree": 0}, "on_each_pair's_order": {"agree": 1, "disagree": 0, "too_close_to_tell": 5}, "mean_difference": 0.0925, "mean_absolute_difference_as_percent_of_the_mean_size": 26.1, "mean_absolute_difference_in_changes_between_members_as_percent_of_their_mean_size": 73.4}, "RPBE-D3 against r²SCAN+rVV10": {"on_each_member's_sign": {"agree": 3, "disagree": 0, "too_close_to_tell": 1}, "on_each_pair's_order": {"agree": 0, "disagree": 4, "too_close_to_tell": 2}, "mean_difference": 0.198, "mean_absolute_difference_as_percent_of_the_mean_size": 55.6, "mean_absolute_difference_in_changes_between_members_as_percent_of_their_mean_size": 223.4}, "HSE06-D3 against r²SCAN+rVV10": {"on_each_member's_sign": {"agree": 4, "disagree": 0}, "on_each_pair's_order": {"agree": 4, "disagree": 0, "too_close_to_tell": 2}, "mean_difference": -0.107, "mean_absolute_difference_as_percent_of_the_mean_size": 30.3, "mean_absolute_difference_in_changes_between_members_as_percent_of_their_mean_size": 26.6}, "ωB97M-V against r²SCAN+rVV10": {"on_each_member's_sign": {"agree": 4, "disagree": 0}, "on_each_pair's_order": {"agree": 4, "disagree": 0, "too_close_to_tell": 2}, "mean_difference": -0.0975, "mean_absolute_difference_as_percent_of_the_mean_size": 27.5, "mean_absolute_difference_in_changes_between_members_as_percent_of_their_mean_size": 79.7}}}]}